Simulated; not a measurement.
{"series": "Adsorption of SiH2(NEt2)2 on Si(111)", "what_changes": "how the surface is ended", "about": "These values are gathered from the members' own records, and the series may have further members that aren't given here. A pair of members is compared in the methods that have both. The methods disagree on it if two put it in opposite orders, each by more than any stated margin, and it's otherwise too close to tell if one is within that margin. Signs are counted likewise. A percentage is null where the mean size is within the margin. Agreement between methods doesn't show that they're right.", "quantities": [{"quantity": "adsorption energy, in eV", "methods_and_checks": ["Plane-wave PAW DFT, with one adsorbate in a periodic slab's cell. A learned potential proposed the poses, r²SCAN+rVV10 relaxed the best, and the other functionals took its lowest structure, which they relaxed again on metals and left as it was elsewhere, so another form may be lower in them. Each value is for the lowest structure found in which the adsorbate stays whole, counted from the clean slab and the free adsorbate, and is negative for binding. A member that reacted in every start, or in effect in its lowest structure, is missing. Reactions weren't searched for and no barrier was calculated, so a member with no remark on a lower product may be only metastable too. Members can also differ in their cell, as each one's coverage shows, and unlike surfaces in their slab's thickness and in how fully they're ended."], "members": [{"member": "Si(111), with one CH₃ on each top Si atom", "note": "0.7 per nm²; no bond to the surface; its class is unchecked against measurements", "r²SCAN+rVV10": -0.55, "rev-vdW-DF2": -0.5, "RPBE-D3": -0.53, "HSE06-D3": -0.56, "ωB97M-V": -0.64}, {"member": "Si(111), with one Cl on each top Si atom", "note": "0.7 per nm²; no bond to the surface; its class is unchecked against measurements; its own record has a doubt", "r²SCAN+rVV10": -0.56, "rev-vdW-DF2": -0.52, "RPBE-D3": -0.53, "HSE06-D3": -0.6}, {"member": "Si(111), with one H on each top Si atom", "note": "0.7 per nm²; no bond to the surface; its class is unchecked against measurements", "r²SCAN+rVV10": -0.52, "rev-vdW-DF2": -0.55, "RPBE-D3": -0.54, "HSE06-D3": -0.69, "ωB97M-V": -0.67}], "agreement": {"margin": 0.05, "all methods": {"on_each_member's_sign": {"agree": 3, "disagree": 0}, "on_each_pair's_order": {"agree": 0, "disagree": 0, "too_close_to_tell": 3}}, "rev-vdW-DF2 against r²SCAN+rVV10": {"on_each_member's_sign": {"agree": 3, "disagree": 0}, "on_each_pair's_order": {"agree": 0, "disagree": 0, "too_close_to_tell": 3}, "mean_difference": 0.02, "mean_absolute_difference_as_percent_of_the_mean_size": 7.4, "mean_absolute_difference_in_changes_between_members_as_percent_of_their_mean_size": null}, "RPBE-D3 against r²SCAN+rVV10": {"on_each_member's_sign": {"agree": 3, "disagree": 0}, "on_each_pair's_order": {"agree": 0, "disagree": 0, "too_close_to_tell": 3}, "mean_difference": 0.01, "mean_absolute_difference_as_percent_of_the_mean_size": 4.3, "mean_absolute_difference_in_changes_between_members_as_percent_of_their_mean_size": null}, "HSE06-D3 against r²SCAN+rVV10": {"on_each_member's_sign": {"agree": 3, "disagree": 0}, "on_each_pair's_order": {"agree": 0, "disagree": 0, "too_close_to_tell": 3}, "mean_difference": -0.0733, "mean_absolute_difference_as_percent_of_the_mean_size": 13.5, "mean_absolute_difference_in_changes_between_members_as_percent_of_their_mean_size": null}, "ωB97M-V against r²SCAN+rVV10": {"on_each_member's_sign": {"agree": 2, "disagree": 0}, "on_each_pair's_order": {"agree": 0, "disagree": 0, "too_close_to_tell": 1}, "mean_difference": -0.12, "mean_absolute_difference_as_percent_of_the_mean_size": 22.4, "mean_absolute_difference_in_changes_between_members_as_percent_of_their_mean_size": null}}}]}